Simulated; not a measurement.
{"formula": "K3Na2SiP3", "space_group": "Cmce", "property": "orbital make-up of the electronic states", "method": {"name": "r²SCAN+rVV10, with Löwdin's projections of the states", "program": "our DFT code", "known_error": "In our tests on 61 crystals, our DFT code and VASP agreed within 0.05 eV on a centre and 1 point on a share nine times in ten, but another choice of orbitals often changes a share by 10 to 60% of itself, and typically moves a centre by 0.1 eV, or by 0.3 for an early metal's d and 0.7 for a metal's p."}, "notes": ["Our DFT code projects the states on free atoms' orbitals, made orthogonal by Löwdin's method, and our own script averages over energy, so counts and shares are approximate.", "A shell's centre is the mean energy of the middle 80% of its filled states, over all its element's atoms, and its marks are the means around their 10% and 90% points. Its count includes its share of the bonds, so a formally empty shell has one too.", "Energies are from the valence-band top, and states are counted down to −17 eV. A shell may have gaps between its marks, so its centre is a mean and needn't be a level. Weight in a distant band can pull a mark far out, and the centre too.", "The shares of the highest filled and the lowest empty state are means over any states that are degenerate with them. Those within 0.3 eV can differ, since a flatter band nearby can outweigh that state.", "The remaining notes are on the crystal's structure and ground state.", "The gap in r²SCAN+rVV10 is typically 20 to 30% too narrow, by our tests."], "caution": "Some of these results are doubtful; see the notes after them.", "values": {"filled_shells": {"K 3p": {"electrons_per_atom": 6.0, "centre_eV": -14.61, "lower_mark_eV": -14.8, "upper_mark_eV": -14.3}, "Si 3p": {"electrons_per_atom": 2.5, "centre_eV": null, "lower_mark_eV": null, "upper_mark_eV": -2.0}, "P 3p": {"electrons_per_atom": 4.4, "centre_eV": -1.43, "lower_mark_eV": -4.2, "upper_mark_eV": -0.2}}, "shares_within_0.3_eV_of_the_valence_band_top_percent": {"P 3p": 93, "the rest": 7}, "shares_within_0.3_eV_of_the_conduction_band_bottom_percent": {"P 3p": 19, "Si 3p": 8, "the rest": 74}, "shares_of_the_highest_filled_state_percent": {"P 3p": 96, "the rest": 4}, "shares_of_the_lowest_empty_state_percent": {"P 3p": 7, "Si 3p": 1, "the rest": 93}}, "structure": {"cell": {"a": 19.365, "b": 6.548, "c": 14.345}, "sites": [["K", "8f", 0, 0.2397, 0.1822], ["K", "16g", 0.1639, 0.2276, 0.826], ["Na", "8d", 0.0782, 0, 0], ["Na", "8d", 0.2435, 0, 0], ["Si", "8d", 0.4152, 0, 0], ["P", "8f", 0, 0.1818, 0.417], ["P", "16g", 0.1513, 0.2004, 0.5959]], "relaxed_in": "r²SCAN+rVV10", "starting_structure": "a guess, made by putting other elements into another crystal's structure, and relaxing or resizing it with learned potentials"}, "ground_state": {"method": "r²SCAN+rVV10", "program": "our DFT code", "energy_above_hull_meV_per_atom": 0, "magnetic_order": "none"}, "notes_on_the_results": {"notes": ["Part of Si 3p lies far down, among the s bands, which pull its lower mark down to −9.7 eV, and can pull its centre too, which comes out at −4.84 eV, so neither is given as a value.", "The highest energy at which K 3p holds most of the states is −14.19 eV, and the next band begins 2.25 eV above that.", "The rest of the states lies in shells that aren't named, such as most elements' outer s, or in no orbital, as between the atoms. At the conduction-band bottom it is so large that the named shells are a poor description. Most metals' empty p shells aren't projected on, so their neighbours' counts and shares take in part of that weight."]}, "run_times": {"this_property": ["Our DFT code, r²SCAN+rVV10 single point with density of states (36 atoms, 48 k-points, 324-point k-mesh for the density of states): 2.9 min on 16 vCPUs (Intel Xeon)."]}}